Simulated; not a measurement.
{"material": "I4/mmm Pt₂Si(100) on Pnma BiCuS₂(001)", "family": "metals on semiconductors and insulators", "design": {"substrate": "BiCuS2", "film": "Pt2Si", "fit": 1}, "method": "One abrupt interface between two stoichiometric slabs in vacuum, at 0 K, with the film strained to the substrate. Indices are on the axes of each space group's standard setting. Each crystal was relaxed beforehand in r²SCAN+rVV10 in VASP. The learned potential PET-MAD ranked its faces and endings, and with D3 chose the arrangement, and but for magnetic metals and some other magnets set the film's thinning and inner displacements and each slab's far face, which DFT holds as they are. r²SCAN+rVV10 in our DFT code (PAW, 480 eV, dipole correction) relaxed up to 6 Å on each side of the interface, and the same atoms of each slab alone, for up to three pairs of endings. The values are those of the pair with the highest work of separation less the cost of its two cuts, which is the potential's less what the bare slabs gain in DFT. Band edges are those of the unstrained bulk crystals in HSE06, plus any spin–orbit shift, lined up by the atoms' potentials in each slab's middle, and followed to the interface along any field there. The spin–orbit shifts of BiCuS₂ are HSE06's own, on that build. They're how far the whole zone's edges move, against the mean potential, when the coupling is turned on.", "check_against_measurements": {"summary": "The barriers were compared with published measurements on 249 pairs, whatever face was measured and with a pair's two barriers related by its measured gap, and were 0.45 eV off for electrons and 0.53 for holes (root mean square), with the largest misses on wide gaps. Their differences between two substrates under one metal beat predicting none, though for electrons only narrowly without the gaps of over 5 eV, but those between two metals on one substrate didn't: they were 0.44 eV off against 0.38, though 70% of those measured at 0.2 eV or more had the right sign. The works were compared with those of 62 pairs, mostly from liquid drops on ceramics or glass and then raised by 28% (the median by which the solid metals' calculated surface energies exceed their liquids' measured surface tensions), and were 0.76 J/m² too high on average, most of all on nitrides, SiC and diamond, and their differences were worse than predicting none (1.04 against 0.54 J/m²). The dipole is unchecked. Where two metals' barriers were calculated to differ by 0.65 eV or more, the measured difference was typically a third of that, so a ranking of metals is the calculation's, and may not hold in real contacts. The 25 electron barriers that were calculated at 0.6 eV or less, with 1.5 eV or more for holes, were 0.5 eV too low on average. About a fifth of the library was added after this comparison: most of its magnets, ordered alloys and semimetals, every crystal of over 24 atoms, and those with Pr, Nd or a noble gas. Eleven electron barriers with those metals, seven of them Cr's, were then 0.77 eV off, or 0.43 without Cr on BN, which was 2.2 eV too low. Three more were stopped unfinished.", "properties": {"electron barrier": {"bar": "missed, with an error in a change of substrate of 0.63 eV, against a bar of 0.40 and 1.31 for predicting no change", "least_change_taken_as_resolved": "0.65 eV"}, "hole barrier": {"bar": "missed, with an error in a change of substrate of 0.80 eV, against a bar of 0.40 and 1.71 for predicting no change", "least_change_taken_as_resolved": "0.8 eV"}}, "failed": {"a barrier's change between two metals on one substrate": "an error of 0.44 eV, against a bar of 0.40 and 0.38 for predicting no change", "work of separation": "an error in a change of 1.04 J/m², against a bar of 0.45 and 0.54 for predicting no change"}}, "known_limit": "Against measurements of liquid metals on crystals with a gap, this method's works of separation did worse than predicting no change. They are those of ideal, clean faces, and can be many times the measured ones, above all on diamond, SiC and nitrides.", "warnings": ["Nothing tests how far the two crystals would react in time, or whether this interface could be grown. Other faces, endings or oxygen contents can give very different values."], "caution": "Some of these results are doubtful; see the notes after them.", "substrate": {"formula": "BiCuS2", "space_group": "Pnma", "lattice_lengths_A": [6.179, 3.892, 14.384], "face": "(001)", "cells_in_the_ending": 1, "outer_planes_before_relaxing": "CuS, S at 1.2 Å, Bi at 1.7 Å", "on_the_relaxed_bare_face": "each element's outermost atom lies at a depth of 0.0 Å for S, 0.7 Å for Cu and 1.7 Å for Bi", "hse06_gap_eV": 1.08, "r2scan_rvv10_gap_without_spin_orbit_coupling_eV": 0.73, "spin_orbit_coupling_included": true, "bare_ionisation_energy_eV": 6.01, "bare_electron_affinity_eV": 4.93}, "film": {"formula": "Pt2Si", "space_group": "I4/mmm", "lattice_lengths_A": [3.938, 3.938, 5.954], "face": "(100)", "cells_in_the_ending": 1, "outer_planes_before_relaxing": "Pt₂Si, Pt₂Si at 2.0 Å", "on_the_relaxed_bare_face": "each element's outermost atom lies at a depth of 0.0 Å for Si and 0.0 Å for Pt", "note": "The lattice lengths are the unstrained crystal's, and the bare levels the strained film's.", "bare_work_function_eV": 5.27}, "fit": "1 cell of Pt₂Si(100) on 1 of BiCuS₂(001), with [010] along [010], in 24.0 Å² and 50 atoms; the film is strained by +3.8% and −1.2% in the plane and −1.1% along its normal", "values": {"electron_barrier_eV": 0.16, "hole_barrier_eV": 0.92, "work_of_separation_J_per_m2": 1.27, "shortest_distance_across_A": 2.44, "interface_dipole_eV": 0.18}, "standard_errors": {}, "definitions": {"electron_barrier_eV": "The substrate's conduction edge less the Fermi level.", "hole_barrier_eV": "The Fermi level less the substrate's valence edge.", "work_of_separation_J_per_m2": "The energy to part the interface into two relaxed slabs, with the film still strained.", "shortest_distance_across_A": "The shortest distance between an atom of the substrate and one of the film.", "interface_dipole_eV": "How far joining raises the film's levels against the substrate's, from where a common vacuum level puts them."}, "search": ["the learned potential PET-MAD, with D3's dispersion, relaxed 32 placings, and has a work of separation of 1.38 J/m² for this one", "BiCuS₂ ends, before relaxing and in one cell of its face, in CuS, S at 1.2 Å, Bi at 1.7 Å", "Pt₂Si ends, before relaxing and in one cell of its face, in Pt₂Si, Pt₂Si at 2.0 Å"], "other_endings": [], "bonding": "shortest distance across 2.44 Å (Pt–S, the film's atom first); contacts within 1.17 times their covalent radii and 0.7 Å of both atoms' shortest: Pt–S 8.3 per nm² at 2.44–2.45 Å, Si–Cu 4.2 per nm² at 2.57 Å, Pt–Cu 8.3 per nm² at 2.58–2.64 Å", "structure": {"cell_A": [[3.892, 0.0, 0.0], [0.0, 6.179, 0.0], [0.0, 0.0, 51.84]], "symbols": "S Cu S Bi Bi S Cu S S Cu S Bi Bi S Cu S S Cu S Bi Bi S Cu S S Cu S Bi Bi S Cu S Pt Pt Si Pt Pt Si Pt Pt Si Pt Pt Si Pt Pt Si Pt Pt Si", "substrate_atoms": 32, "positions_from_the_learned_potential_A": [[2.92, 5.33, 6.62], [2.92, 1.26, 7.31], [0.98, 2.24, 7.79], [0.97, 4.76, 8.32], [2.92, 1.47, 10.29], [2.92, 3.98, 10.77], [0.97, 4.66, 11.83], [0.97, 0.75, 11.95], [0.97, 3.84, 13.96], [0.97, 1.57, 14.08], [2.92, 0.85, 15.13], [2.92, 4.52, 15.66], [0.97, 1.66, 17.44], [0.97, 5.32, 17.97], [2.92, 4.61, 19.02], [2.92, 2.34, 19.14], [2.92, 5.42, 21.16], [2.92, 1.52, 21.27], [0.97, 2.24, 22.32], [0.97, 4.75, 22.85], [2.92, 1.43, 24.63], [2.92, 3.94, 25.17], [0.97, 4.66, 26.22], [0.97, 0.75, 26.33], [0.97, 3.84, 28.35], [0.97, 1.57, 28.46], [2.94, 0.87, 29.56], [2.92, 4.48, 30.02], [1.05, 1.67, 31.87], [0.89, 5.25, 32.23], [2.76, 5.01, 33.46], [3.05, 1.99, 33.74], [1.33, 3.38, 45.2], [1.33, 0.55, 45.2], [3.28, 1.96, 45.22], [3.28, 0.39, 43.28], [3.28, 3.55, 43.28], [1.34, 5.06, 43.43], [1.34, 3.52, 41.38], [1.34, 0.41, 41.38], [3.28, 1.97, 41.38], [3.28, 0.43, 39.44], [3.28, 3.5, 39.44], [1.34, 5.06, 39.44], [1.34, 3.48, 37.52], [1.34, 0.45, 37.52], [3.29, 1.97, 37.43], [3.31, 0.35, 35.51], [3.32, 3.61, 35.53], [1.36, 5.07, 35.62]], "relaxed_positions_A": [[2.92, 5.33, 6.62], [2.92, 1.26, 7.31], [0.98, 2.24, 7.79], [0.97, 4.76, 8.32], [2.92, 1.47, 10.29], [2.92, 3.98, 10.77], [0.97, 4.66, 11.83], [0.97, 0.75, 11.95], [0.97, 3.84, 13.96], [0.97, 1.57, 14.08], [2.92, 0.85, 15.13], [2.92, 4.52, 15.66], [0.97, 1.66, 17.44], [0.97, 5.32, 17.97], [2.92, 4.61, 19.02], [2.92, 2.34, 19.14], [2.92, 5.42, 21.16], [2.92, 1.52, 21.27], [0.97, 2.24, 22.32], [0.97, 4.75, 22.85], [2.92, 1.43, 24.63], [2.92, 3.94, 25.17], [0.97, 4.66, 26.22], [0.97, 0.75, 26.33], [0.97, 3.84, 28.35], [0.97, 1.57, 28.46], [2.92, 0.87, 29.53], [2.92, 4.51, 30.02], [1.07, 1.67, 31.87], [0.89, 5.28, 32.26], [2.76, 5.01, 33.51], [3.04, 2.04, 33.73], [1.34, 3.39, 45.26], [1.35, 0.56, 45.26], [3.29, 1.97, 45.28], [3.29, 0.4, 43.34], [3.29, 3.56, 43.34], [1.35, 5.07, 43.49], [1.35, 3.53, 41.44], [1.35, 0.42, 41.43], [3.29, 1.98, 41.44], [3.29, 0.44, 39.49], [3.3, 3.51, 39.49], [1.35, 5.07, 39.48], [1.36, 3.5, 37.56], [1.35, 0.46, 37.56], [3.3, 1.98, 37.49], [3.33, 0.41, 35.55], [3.34, 3.6, 35.58], [1.38, 5.09, 35.67]], "largest_force_eV_per_A": 0.014}, "notes_on_the_results": {"warnings": ["The crystals have begun to react or mix, and the values include that. These atoms have lost at least half of their shortest bonds to their own crystal, and are bonded to the other: 1 S of BiCuS₂ (from Cu to Pt).", "The comparison with measurements had no search of the whole zone, and took every spin–orbit shift from r²SCAN, so it doesn't test how the edges of BiCuS₂ are found here."]}, "run_times": ["structure search with the learned potential PET-MAD and D3 (50 atoms): 106 s on 16 vCPUs (Intel Xeon).", "r²SCAN+rVV10 potentials and edges of a bulk crystal in our DFT code (16 atoms): 9 s on 16 vCPUs (AMD EPYC).", "HSE06 band edges of a bulk crystal in our DFT code (16 atoms): 8 s on 60 vCPUs (AMD EPYC).", "r²SCAN+rVV10 relaxation of a slab in our DFT code, 3 runs (18 to 50 atoms): 32 to 105 s each on 16 vCPUs (AMD EPYC, Intel Xeon).", "r²SCAN+rVV10 single point of a slab in our DFT code, 3 runs (18 to 50 atoms): 13 to 182 s each on 16 vCPUs (AMD EPYC, Intel Xeon).", "HSE06 band edges of BiCuS₂, at listed points and over the zone, in our DFT code (16 atoms): 25 s on 16 vCPUs (AMD EPYC).", "HSE06 band edges of BiCuS₂ over the zone, without and with spin–orbit coupling, each started from r²SCAN, in our DFT code (16 atoms): 782 s on 16 vCPUs (Intel Xeon)."]}